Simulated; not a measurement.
{"series": "On Ru(0001) with an adatom, one Ru atom takes one acac after another", "what_changes": "their number", "about": "These values are gathered from the members' own records, and the series may have further members that aren't given here. A pair of members is compared in the methods that have both. The methods disagree on it if two put it in opposite orders, each by more than any stated margin, and it's otherwise too close to tell if one is within that margin. Signs are counted likewise. A percentage is null where the mean size is within the margin. Agreement between methods doesn't show that they're right.", "quantities": [{"quantity": "the energy to take up the last ligand from its acid, in eV", "methods_and_checks": ["A model of a step in thermal atomic layer etching. Materials and reagents are varied systematically, so this pair needn't be a known or workable etch. Each value is the energy of its equation's right side less the left, so a large positive one is a very unfavourable step. What isn't in square brackets is a gas. Each gas is the one written molecule, though some would condense or form dimers, as those of Al and Ga do strongly. Plane-wave PAW DFT, with no zero-point terms. Learned potentials proposed the structures, r²SCAN+rVV10 converged them, and any other method is a single point on those. RPBE has no dispersion term, so can put a state that dispersion binds, as it does a large adsorbed molecule, far too high. This sort of step hasn't been checked against measurements on surfaces."], "members": [{"member": "1", "note": "[surface] + Hacac → [Ru with 1 acac] + 0.5 H₂. acac is acetylacetonate. Its own record lists a doubt.", "r²SCAN+rVV10": -1.86, "rev-vdW-DF2": -1.6, "RPBE": -0.65}, {"member": "2", "note": "[Ru with 1 acac] + Hacac → [Ru with 2 acac] + 0.5 H₂. A ligand's carbon atoms bond to the terrace. acac is acetylacetonate. Its own record lists a doubt.", "r²SCAN+rVV10": -2.16, "rev-vdW-DF2": -1.73, "RPBE": 1.19}, {"member": "3", "note": "[Ru with 2 acac] + Hacac → [Ru with 3 acac] + 0.5 H₂. A ligand's carbon atoms bond to the terrace. acac is acetylacetonate. Its own record lists a doubt.", "r²SCAN+rVV10": -1.27, "rev-vdW-DF2": -0.85, "RPBE": 1.14}], "agreement": {"margin": 0.03, "all methods but RPBE": {"on_each_member's_sign": {"agree": 3, "disagree": 0}, "on_each_pair's_order": {"agree": 3, "disagree": 0}}, "all methods": {"on_each_member's_sign": {"agree": 1, "disagree": 2}, "on_each_pair's_order": {"agree": 1, "disagree": 2}}, "rev-vdW-DF2 against r²SCAN+rVV10": {"on_each_member's_sign": {"agree": 3, "disagree": 0}, "on_each_pair's_order": {"agree": 3, "disagree": 0}, "mean_difference": 0.37, "mean_absolute_difference_as_percent_of_the_mean_size": 21.0, "mean_absolute_difference_in_changes_between_members_as_percent_of_their_mean_size": 19.1}, "RPBE against r²SCAN+rVV10": {"on_each_member's_sign": {"agree": 1, "disagree": 2}, "on_each_pair's_order": {"agree": 1, "disagree": 2}, "mean_difference": 2.32, "mean_absolute_difference_as_percent_of_the_mean_size": 131.8, "mean_absolute_difference_in_changes_between_members_as_percent_of_their_mean_size": 240.4}}}, {"quantity": "the energy for the atom to leave with its ligands, in eV", "methods_and_checks": ["A model of a step in thermal atomic layer etching. Materials and reagents are varied systematically, so this pair needn't be a known or workable etch. Each value is the energy of its equation's right side less the left, so a large positive one is a very unfavourable step. What isn't in square brackets is a gas. Each gas is the one written molecule, though some would condense or form dimers, as those of Al and Ga do strongly. Plane-wave PAW DFT, with no zero-point terms. Learned potentials proposed the structures, r²SCAN+rVV10 converged them, and any other method is a single point on those. RPBE has no dispersion term, so can put a state that dispersion binds, as it does a large adsorbed molecule, far too high. This sort of step hasn't been checked against measurements on surfaces."], "members": [{"member": "1", "note": "[Ru with 1 acac] → [flat surface] + Ru(acac). In r²SCAN+rVV10 another spin of Ru(acac) lies within 0.3 eV, which the other methods didn't calculate and may prefer. Its own record lists a doubt.", "r²SCAN+rVV10": 5.34, "rev-vdW-DF2": 5.11, "RPBE": 3.62}, {"member": "2", "note": "[Ru with 2 acac] → [flat surface] + Ru(acac)₂. A ligand's carbon atoms bond to the terrace. Its own record lists a doubt.", "r²SCAN+rVV10": 4.58, "rev-vdW-DF2": 4.18, "RPBE": 0.25}, {"member": "3", "note": "[Ru with 3 acac] → [flat surface] + Ru(acac)₃. A ligand's carbon atoms bond to the terrace. Its own record lists a doubt.", "r²SCAN+rVV10": 4.42, "rev-vdW-DF2": 3.62, "RPBE": -1.65}], "agreement": {"margin": 0.03, "all methods but RPBE": {"on_each_member's_sign": {"agree": 3, "disagree": 0}, "on_each_pair's_order": {"agree": 3, "disagree": 0}}, "all methods": {"on_each_member's_sign": {"agree": 2, "disagree": 1}, "on_each_pair's_order": {"agree": 3, "disagree": 0}}, "rev-vdW-DF2 against r²SCAN+rVV10": {"on_each_member's_sign": {"agree": 3, "disagree": 0}, "on_each_pair's_order": {"agree": 3, "disagree": 0}, "mean_difference": -0.477, "mean_absolute_difference_as_percent_of_the_mean_size": 10.0, "mean_absolute_difference_in_changes_between_members_as_percent_of_their_mean_size": 62.0}, "RPBE against r²SCAN+rVV10": {"on_each_member's_sign": {"agree": 2, "disagree": 1}, "on_each_pair's_order": {"agree": 3, "disagree": 0}, "mean_difference": -4.04, "mean_absolute_difference_as_percent_of_the_mean_size": 84.5, "mean_absolute_difference_in_changes_between_members_as_percent_of_their_mean_size": 472.8}}}, {"quantity": "the energy of the whole removal from this site, in eV", "methods_and_checks": ["A model of a step in thermal atomic layer etching. Materials and reagents are varied systematically, so this pair needn't be a known or workable etch. Each value is the energy of its equation's right side less the left, so a large positive one is a very unfavourable step. What isn't in square brackets is a gas. Each gas is the one written molecule, though some would condense or form dimers, as those of Al and Ga do strongly. Plane-wave PAW DFT, with no zero-point terms. Learned potentials proposed the structures, r²SCAN+rVV10 converged them, and any other method is a single point on those. RPBE has no dispersion term, so can put a state that dispersion binds, as it does a large adsorbed molecule, far too high. This sort of step hasn't been checked against measurements on surfaces."], "members": [{"member": "1", "note": "[surface] + Hacac → [flat surface] + Ru(acac) + 0.5 H₂. In r²SCAN+rVV10 another spin of Ru(acac) lies within 0.3 eV, which the other methods didn't calculate and may prefer. Its own record lists a doubt.", "r²SCAN+rVV10": 3.48, "rev-vdW-DF2": 3.51, "RPBE": 2.97}, {"member": "2", "note": "[surface] + 2 Hacac → [flat surface] + Ru(acac)₂ + H₂. Its own record lists a doubt.", "r²SCAN+rVV10": 0.56, "rev-vdW-DF2": 0.85, "RPBE": 0.79}, {"member": "3", "note": "[surface] + 3 Hacac → [flat surface] + Ru(acac)₃ + 1.5 H₂. Its own record lists a doubt.", "r²SCAN+rVV10": -0.87, "rev-vdW-DF2": -0.57, "RPBE": 0.03}], "agreement": {"margin": 0.03, "all methods but RPBE": {"on_each_member's_sign": {"agree": 3, "disagree": 0}, "on_each_pair's_order": {"agree": 3, "disagree": 0}}, "all methods": {"on_each_member's_sign": {"agree": 2, "disagree": 0, "too_close_to_tell": 1}, "on_each_pair's_order": {"agree": 3, "disagree": 0}}, "rev-vdW-DF2 against r²SCAN+rVV10": {"on_each_member's_sign": {"agree": 3, "disagree": 0}, "on_each_pair's_order": {"agree": 3, "disagree": 0}, "mean_difference": 0.207, "mean_absolute_difference_as_percent_of_the_mean_size": 12.6, "mean_absolute_difference_in_changes_between_members_as_percent_of_their_mean_size": 6.2}, "RPBE against r²SCAN+rVV10": {"on_each_member's_sign": {"agree": 2, "disagree": 0, "too_close_to_tell": 1}, "on_each_pair's_order": {"agree": 3, "disagree": 0}, "mean_difference": 0.207, "mean_absolute_difference_as_percent_of_the_mean_size": 33.4, "mean_absolute_difference_in_changes_between_members_as_percent_of_their_mean_size": 32.4}}}, {"quantity": "the energy of the whole removal from the bulk crystal, in eV", "methods_and_checks": ["A model of a step in thermal atomic layer etching. Materials and reagents are varied systematically, so this pair needn't be a known or workable etch. Each value is the energy of its equation's right side less the left, so a large positive one is a very unfavourable step. What isn't in square brackets is a gas. Each gas is the one written molecule, though some would condense or form dimers, as those of Al and Ga do strongly. Plane-wave PAW DFT, with no zero-point terms. Learned potentials proposed the structures, r²SCAN+rVV10 converged them, and any other method is a single point on those. RPBE has no dispersion term, so can put a state that dispersion binds, as it does a large adsorbed molecule, far too high. This sort of step hasn't been checked against measurements on surfaces."], "members": [{"member": "1", "note": "[Ru's share of the crystal] + Hacac → Ru(acac) + 0.5 H₂. In r²SCAN+rVV10 another spin of Ru(acac) lies within 0.3 eV, which the other methods didn't calculate and may prefer. Its own record lists a doubt.", "r²SCAN+rVV10": 5.21, "rev-vdW-DF2": 5.24, "RPBE": 4.56}, {"member": "2", "note": "[Ru's share of the crystal] + 2 Hacac → Ru(acac)₂ + H₂. Its own record lists a doubt.", "r²SCAN+rVV10": 2.29, "rev-vdW-DF2": 2.58, "RPBE": 2.38}, {"member": "3", "note": "[Ru's share of the crystal] + 3 Hacac → Ru(acac)₃ + 1.5 H₂. Its own record lists a doubt.", "r²SCAN+rVV10": 0.86, "rev-vdW-DF2": 1.16, "RPBE": 1.62}], "agreement": {"margin": 0.03, "all methods but RPBE": {"on_each_member's_sign": {"agree": 3, "disagree": 0}, "on_each_pair's_order": {"agree": 3, "disagree": 0}}, "all methods": {"on_each_member's_sign": {"agree": 3, "disagree": 0}, "on_each_pair's_order": {"agree": 3, "disagree": 0}}, "rev-vdW-DF2 against r²SCAN+rVV10": {"on_each_member's_sign": {"agree": 3, "disagree": 0}, "on_each_pair's_order": {"agree": 3, "disagree": 0}, "mean_difference": 0.207, "mean_absolute_difference_as_percent_of_the_mean_size": 7.4, "mean_absolute_difference_in_changes_between_members_as_percent_of_their_mean_size": 6.2}, "RPBE against r²SCAN+rVV10": {"on_each_member's_sign": {"agree": 3, "disagree": 0}, "on_each_pair's_order": {"agree": 3, "disagree": 0}, "mean_difference": 0.0667, "mean_absolute_difference_as_percent_of_the_mean_size": 17.9, "mean_absolute_difference_in_changes_between_members_as_percent_of_their_mean_size": 32.4}}}]}